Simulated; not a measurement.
{"property": "energy of slip along a plane", "host": "TiAl", "host_structure": "L1₀", "slip": "slip by 1/2[1 0 -1] on (1 1 1)", "series": ["The slip by 1/2[1 0 -1] on (1 1 1) in L1₀ crystals", "Slip in L1₀ TiAl"], "definition": "It's the generalised stacking-fault energy: the excess over the perfect crystal, for each unit of area, as the crystal above a plane slips on that below. Its highest value is the unstable fault energy, and isn't a dislocation's Peierls barrier. On the straight path the atoms and the cell relax only along the normal. On the free path they also relax sideways, at right angles to the vector. No atom relaxes along the vector, and the plane keeps its smallest cell, so a lower route may exist.", "method": "r²SCAN, with plane waves and PAW, in a leaning periodic cell of 20 atoms with no vacuum, and one slip plane in its 23 Å. The learned potential PET-MAD mapped 121 shifts, up to 1.0 Å to either side of the straight path. Its lowest route gave the free path's starts. The plane waves faded out smoothly about a cutoff of 360 eV, with Gaussian smearing of 0.2 eV, and energies are taken to zero width. It was relaxed on 12×7×1 k-points, and its energy is on 20×11×2. The DFT code's search for lower electronic states ran on each final structure, and included magnetic ones. PBEsol, RPBE and LDA repeated the highest points and the end as single points on r²SCAN's structures, at 330, 330 and 330 eV. The structures were scaled by 0.994 for PBEsol, 1.012 for RPBE and 0.984 for LDA, which brings the pure host to that functional's own volume. There is no spin–orbit coupling, and no vibration or temperature. Neighbours are listed out to 3.43 Å, or to 1.22 times the nearest one's distance if that is more.", "known_errors": "The energy of slip hasn't been checked against measurements. Cells half as long again moved six curves' tops by 0.3% on average. A search on a wider grid, with about four times the points, found no lower unbroken path for any of 20 curves drawn at random.", "geometry_r2SCAN": {"vector_in_the_printed_cells_ang": [-1.406, -2.47, 0.0], "its_length_ang": 2.843, "gap_between_the_atomic_planes_ang": 2.312}, "straight_path": {"highest_energy_mJ_per_m2": {"r2SCAN": 1010, "PBEsol": 918, "RPBE": 859, "LDA": 944}, "agreement": "The methods agree on the sign. They span 151, or 16% of their mean size.", "its_share_of_the_vector": 0.76, "steepest_slope_r2SCAN_GPa": 8.04, "curve_r2SCAN": {"share_of_the_vector": [0.1, 0.2, 0.3, 0.4, 0.5, 0.6, 0.7, 0.76, 0.8, 0.9, 1.0], "energy_mJ_per_m2": [99.1, 312, 531, 711, 843, 937, 998, 1010, 1001, 914, 775], "restoring_stress_GPa": [6.25, 8.03, 7.11, 5.43, 3.88, 2.65, 1.16, -0.42, -1.67, -4.16, -3.82], "expansion_along_the_normal_ang": [0.03, 0.09, 0.15, 0.18, 0.2, 0.2, 0.19, 0.17, 0.15, 0.08, 0.04], "shortest_distance_across_the_plane_ang": ["Al–Ti 2.74", "Al–Ti 2.70", "Ti–Al 2.68", "Ti–Al 2.67", "Ti–Al 2.68", "Al–Ti 2.69", "Ti–Al 2.72", "Al–Ti 2.74", "Ti–Al 2.75", "Ti–Al 2.78", "Al–Al 2.84"]}, "at_the_highest_point_r2SCAN": {"on_the_coarser_mesh_mJ_per_m2": 1003, "nearest_inequivalent_atoms": [{"element": "Ti", "height_ang": -3.57, "neighbours_ang": "1 Ti at 2.792, 3 Ti at 2.811, 2 Al at 2.838, 6 Al at 2.843", "bader_charge_e": 0.72}, {"element": "Al", "height_ang": -3.55, "neighbours_ang": "1 Al at 2.794, 2 Al at 2.812, 2 Ti at 2.820, 1 Al at 2.826, 6 Ti at 2.842", "bader_charge_e": -0.66}, {"element": "Al", "height_ang": -1.26, "neighbours_ang": "1 Ti at 2.737, 1 Al at 2.794, 2 Al at 2.812, 6 Ti at 2.843, 1 Al at 3.101, 1 Al at 3.393", "bader_charge_e": -0.79}, {"element": "Ti", "height_ang": 1.26, "neighbours_ang": "1 Al at 2.737, 3 Ti at 2.811, 2 Al at 2.820, 4 Al at 2.843, 1 Ti at 3.110, 1 Ti at 3.401", "bader_charge_e": 0.74}], "cell_ang": [[2.812, 0.0, 0.0], [0.0, 4.941, 0.0], [-1.069, 1.879, 23.291]], "atoms_ang": ["Ti 0.000 3.340 1.072", "Al 1.406 0.870 1.071", "Ti 0.000 1.739 3.379", "Al 1.406 4.210 3.384", "Ti 0.000 5.080 5.703", "Al 1.406 2.609 5.684", "Ti 0.000 3.479 7.991", "Al 1.406 1.008 8.013", "Ti 0.000 1.878 10.297", "Al 1.406 4.349 10.303", "Ti 1.744 3.341 12.825", "Al 0.337 5.811 12.820", "Ti 1.744 1.740 15.132", "Al 0.337 4.210 15.110", "Ti 1.744 5.080 17.420", "Al 0.337 2.610 17.439", "Ti 1.744 3.479 19.744", "Al 0.337 5.950 19.739", "Ti 1.744 1.879 22.051", "Al 0.337 4.349 22.052"]}}, "free_path": {"highest_energy_mJ_per_m2": {"r2SCAN": 829, "PBEsol": 742, "RPBE": 702, "LDA": 768}, "agreement": "The methods agree on the sign. They span 127, or 17% of their mean size.", "its_share_of_the_vector": 0.9, "curve_r2SCAN": {"share_of_the_vector": [0.1, 0.2, 0.3, 0.4, 0.5, 0.6, 0.7, 0.8, 0.9, 1.0], "energy_mJ_per_m2": [92.7, 257, 357, 314, 210, 247, 465, 725, 829, 748], "restoring_stress_GPa": [5.48, 5.23, 1.12, -3.78, -2.35, 4.85, 9.27, 7.5, -0.06, -3.47], "expansion_along_the_normal_ang": [0.03, 0.08, 0.08, 0.03, -0.02, -0.02, 0.02, 0.06, 0.06, 0.03], "move_to_the_side_ang": [0.08, 0.24, 0.45, 0.67, 0.8, 0.85, 0.78, 0.61, 0.33, 0.14], "shortest_distance_across_the_plane_ang": ["Al–Ti 2.76", "Al–Ti 2.76", "Al–Ti 2.80", "Al–Ti 2.78", "Al–Ti 2.81", "Al–Al 2.69", "Al–Al 2.64", "Al–Al 2.66", "Al–Al 2.72", "Al–Al 2.78"]}, "at_the_highest_point_r2SCAN": {"on_the_coarser_mesh_mJ_per_m2": 816, "nearest_inequivalent_atoms": [{"element": "Ti", "height_ang": -1.26, "neighbours_ang": "1 Ti at 2.785, 1 Al at 2.810, 3 Ti at 2.812, 2 Al at 2.820, 2 Al at 2.844, 1 Al at 2.853, 1 Al at 2.866, 1 Ti at 3.212", "bader_charge_e": 0.68}, {"element": "Al", "height_ang": -1.19, "neighbours_ang": "1 Al at 2.720, 2 Al at 2.812, 1 Ti at 2.821, 3 Ti at 2.844, 1 Al at 2.852, 1 Ti at 2.853, 1 Ti at 2.866, 1 Ti at 2.878, 1 Al at 3.090", "bader_charge_e": -0.69}, {"element": "Al", "height_ang": 1.13, "neighbours_ang": "1 Al at 2.720, 2 Al at 2.812, 1 Ti at 2.821, 3 Ti at 2.844, 1 Al at 2.852, 1 Ti at 2.853, 1 Ti at 2.866, 1 Ti at 2.879, 1 Al at 3.090", "bader_charge_e": -0.69}, {"element": "Ti", "height_ang": 1.19, "neighbours_ang": "1 Ti at 2.786, 1 Al at 2.810, 3 Ti at 2.812, 2 Al at 2.820, 2 Al at 2.844, 1 Al at 2.853, 1 Al at 2.866, 1 Ti at 3.212", "bader_charge_e": 0.68}, {"element": "Ti", "height_ang": 3.47, "neighbours_ang": "1 Ti at 2.786, 1 Ti at 2.802, 2 Ti at 2.812, 5 Al at 2.842, 2 Al at 2.846, 1 Al at 2.879", "bader_charge_e": 0.73}, {"element": "Al", "height_ang": 3.47, "neighbours_ang": "1 Al at 2.807, 1 Ti at 2.810, 2 Al at 2.812, 1 Ti at 2.819, 2 Ti at 2.830, 4 Ti at 2.843, 1 Al at 2.852", "bader_charge_e": -0.73}], "cell_ang": [[2.812, 0.0, 0.0], [0.0, 4.941, 0.0], [-0.98, 1.37, 23.179]], "atoms_ang": ["Ti 0.032 3.322 1.128", "Al 1.437 0.852 1.128", "Ti 0.029 1.723 3.437", "Al 1.434 4.194 3.440", "Ti 0.024 5.066 5.757", "Al 1.431 2.595 5.746", "Ti 0.019 3.468 8.058", "Al 1.427 0.997 8.053", "Ti 0.030 1.861 10.333", "Al 1.459 4.319 10.401", "Ti 1.865 2.814 12.791", "Al 0.436 5.297 12.723", "Ti 1.876 1.207 15.066", "Al 0.468 3.678 15.071", "Ti 1.870 4.550 17.368", "Al 0.463 2.080 17.378", "Ti 1.865 2.952 19.688", "Al 0.460 5.422 19.684", "Ti 1.863 1.353 21.996", "Al 0.457 3.823 21.996"]}}, "straight_path's_end": "It still bears a restoring stress of −3.8 GPa in r²SCAN, so it isn't at a minimum, and its energy would fall if it relaxed along the vector.", "energy_at_the_straight_path's_end_mJ_per_m2": {"r2SCAN": 775, "PBEsol": 706, "RPBE": 662, "LDA": 741}, "perfect_crystal_r2SCAN": {"space_group": "P4/mmm (123)", "unstrained_cell_to_which_the_indices_refer": {"a_ang": 3.977, "b_ang": 3.977, "c_ang": 4.062, "alpha": 90.0, "beta": 90.0, "gamma": 90.0}, "bulk_modulus_at_fixed_shape_and_sites_GPa": 121, "atoms": [{"element": "Ti", "neighbours_ang": "4 Ti at 2.812, 8 Al at 2.843", "bader_charge_e": 0.76}, {"element": "Al", "neighbours_ang": "4 Al at 2.812, 8 Ti at 2.843", "bader_charge_e": -0.76}]}, "notes_on_the_results": {"doubts": ["For 21 of the structures r²SCAN's search found a state with moments on most atoms of an element, of up to 0.9 μB, and up to 5.8 meV an atom lower. The host isn't a magnet, so that was taken as the functional's error, and the state without spin is given."]}, "run_times": ["r²SCAN relaxation of the perfect crystal, in the DFT code (2 atoms): 26 s on 8 vCPUs (AMD EPYC).", "a search of paths of slip on the learned potential PET-MAD (12 atoms): 38 s on 16 vCPUs (AMD EPYC).", "r²SCAN single points of the perfect crystal, in the DFT code (20 atoms): 227 s on 8 vCPUs (AMD EPYC).", "r²SCAN relaxations and single points along a slip, in the DFT code, 4 runs (20 atoms): 709 to 7,216 s each on 16 vCPUs (AMD EPYC).", "PBEsol search for the perfect crystal's volume, in the DFT code (2 atoms): 9 s on 8 vCPUs (AMD EPYC).", "PBEsol single points on r²SCAN's structures, in the DFT code (20 atoms): 164 s on 16 vCPUs (AMD EPYC).", "RPBE search for the perfect crystal's volume, in the DFT code (2 atoms): 12 s on 8 vCPUs (AMD EPYC).", "RPBE single points on r²SCAN's structures, in the DFT code (20 atoms): 253 s on 16 vCPUs (AMD EPYC).", "LDA search for the perfect crystal's volume, in the DFT code (2 atoms): 6 s on 8 vCPUs (AMD EPYC).", "LDA single points on r²SCAN's structures, in the DFT code (20 atoms): 171 s on 16 vCPUs (AMD EPYC)."]}